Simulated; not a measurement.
{"solid": "ZrP2", "about": "A crystal that was calculated as a possible film or rival in conductors' atomic layer deposition. It may be unstable, or no solid at these temperatures. It was relaxed from a database's structure, with no shaking. No other forms were searched, so this needn't be the lowest or the usual one.", "method": "Plane-wave PAW DFT, with no Hubbard U or spin–orbit coupling. rev-vdW-DF2 made the structures, and the other functionals are single points on those. Each energy had a search for lower electronic states, and is extrapolated to no smearing. optB88-vdW is close kin to rev-vdW-DF2, so their agreement shows little, and RPBE has no dispersion, which leaves layered and molecular crystals strained or unbound. Every functional's thermal terms come from rev-vdW-DF2's harmonic phonons (by phonopy), at a fixed volume, with no electronic, magnetic or configurational entropy. Melting, sublimation and other changes of phase are ignored.", "lab_check": "This sort of solid hasn't been checked against measurements here.", "formation_in_eV_an_atom": {"from": "solid Zr and black phosphorus", "static_energy": {"rev-vdW-DF2": -1.052, "r²SCAN+rVV10": -1.122, "optB88-vdW": -1.021, "RPBE": -0.984}, "agreement_on_that": "The methods agree on the sign, and range over 0.14 eV an atom, or 13% of their mean.", "enthalpy_at_298_K": {"rev-vdW-DF2": -1.052, "r²SCAN+rVV10": -1.122, "optB88-vdW": -1.021, "RPBE": -0.984}, "free_energy_at_200_°C": {"rev-vdW-DF2": -1.029, "r²SCAN+rVV10": -1.099, "optB88-vdW": -0.998, "RPBE": -0.961}, "free_energy_at_300_°C": {"rev-vdW-DF2": -1.024, "r²SCAN+rVV10": -1.094, "optB88-vdW": -0.993, "RPBE": -0.956}, "free_energy_at_400_°C": {"rev-vdW-DF2": -1.019, "r²SCAN+rVV10": -1.089, "optB88-vdW": -0.988, "RPBE": -0.951}}, "in_rev-vdW-DF2": {"space_group": "Pnma (62)", "volume_in_Å³_an_atom": 16.75, "shortest_distances_in_Å": {"P–P": 2.377, "P–Zr": 2.708}, "structure": {"cell": {"a_Å": 6.506, "b_Å": 3.522, "c_Å": 8.773, "alpha": 90.0, "beta": 90.0, "gamma": 90.0}, "fractional_positions": "Zr 0.7791 0.2500 0.3373; Zr 0.2209 0.7500 0.6627; Zr 0.2791 0.2500 0.1627; Zr 0.7209 0.7500 0.8373; P 0.4057 0.2500 0.8554; P 0.5943 0.7500 0.1446; P 0.9057 0.2500 0.6446; P 0.0943 0.7500 0.3554; P 0.1103 0.7500 0.9602; P 0.8897 0.2500 0.0398; P 0.6103 0.7500 0.5398; P 0.3897 0.2500 0.4602"}, "phonons": {"atoms_in_the_supercell": 48, "highest_in_cm⁻¹_with_no_LO–TO_splitting": 393, "zero_point_energy_in_eV_an_atom": 0.045, "entropy_at_298_K_in_J/K_a_mole_of_formula_units": 72.0}}, "run_times": ["rev-vdW-DF2 relaxation of a crystal (12 atoms): 21 s on 16 vCPUs (AMD EPYC).", "rev-vdW-DF2 single point, with a search for lower electronic states (12 atoms): 31 s on 16 vCPUs (AMD EPYC).", "r²SCAN+rVV10 single point, with a search for lower electronic states (12 atoms): 32 s on 16 vCPUs (AMD EPYC).", "optB88-vdW single point, with a search for lower electronic states (12 atoms): 30 s on 16 vCPUs (AMD EPYC).", "RPBE single point, with a search for lower electronic states (12 atoms): 31 s on 16 vCPUs (AMD EPYC).", "rev-vdW-DF2 forces for phonopy's finite displacements, in the DFT code (48 atoms): 140 s on 16 vCPUs (AMD EPYC)."]}